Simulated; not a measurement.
{"material": "Fm-3m Pt(100) on I4₁/amd In₂S₃(001)", "family": "metals on semiconductors and insulators", "design": {"substrate": "In2S3", "film": "Pt", "fit": 1}, "method": "One abrupt interface between two stoichiometric slabs in vacuum, at 0 K, with the film strained to the substrate. Indices are on the axes of each space group's standard setting. Each crystal was relaxed beforehand in r²SCAN+rVV10 in VASP. The learned potential PET-MAD ranked its faces and endings, and with D3 chose the arrangement, and but for magnetic metals and some other magnets set the film's thinning and inner displacements and each slab's far face, which DFT holds as they are. r²SCAN+rVV10 in our DFT code (PAW, 480 eV, dipole correction) relaxed up to 6 Å on each side of the interface, and the same atoms of each slab alone, for up to three pairs of endings. The values are those of the pair with the highest work of separation less the cost of its two cuts, which is the potential's less what the bare slabs gain in DFT. Band edges are those of the unstrained bulk crystals in HSE06, plus any spin–orbit shift from r²SCAN in VASP, lined up by the atoms' potentials in each slab's middle, and followed to the interface along any field there.", "check_against_measurements": {"summary": "The barriers were compared with published measurements on 249 pairs, whatever face was measured and with a pair's two barriers related by its measured gap, and were 0.45 eV off for electrons and 0.53 for holes (root mean square), with the largest misses on wide gaps. Their differences between two substrates under one metal beat predicting none, though for electrons only narrowly without the gaps of over 5 eV, but those between two metals on one substrate didn't: they were 0.44 eV off against 0.38, though 70% of those measured at 0.2 eV or more had the right sign. The works were compared with those of 62 pairs, mostly from liquid drops on ceramics or glass and then raised by 28% (the median by which the solid metals' calculated surface energies exceed their liquids' measured surface tensions), and were 0.76 J/m² too high on average, most of all on nitrides, SiC and diamond, and their differences were worse than predicting none (1.04 against 0.54 J/m²). The dipole is unchecked. Where two metals' barriers were calculated to differ by 0.65 eV or more, the measured difference was typically a third of that, so a ranking of metals is the calculation's, and may not hold in real contacts. The 25 electron barriers that were calculated at 0.6 eV or less, with 1.5 eV or more for holes, were 0.5 eV too low on average. About a fifth of the library was added after this comparison: most of its magnets, ordered alloys and semimetals, every crystal of over 24 atoms, and those with Pr, Nd or a noble gas. Eleven electron barriers with those metals, seven of them Cr's, were then 0.77 eV off, or 0.43 without Cr on BN, which was 2.2 eV too low. Three more were stopped unfinished.", "properties": {"electron barrier": {"bar": "missed, with an error in a change of substrate of 0.63 eV, against a bar of 0.40 and 1.31 for predicting no change", "least_change_taken_as_resolved": "0.65 eV"}, "hole barrier": {"bar": "missed, with an error in a change of substrate of 0.80 eV, against a bar of 0.40 and 1.71 for predicting no change", "least_change_taken_as_resolved": "0.8 eV"}}, "failed": {"a barrier's change between two metals on one substrate": "an error of 0.44 eV, against a bar of 0.40 and 0.38 for predicting no change", "work of separation": "an error in a change of 1.04 J/m², against a bar of 0.45 and 0.54 for predicting no change"}}, "known_limit": "Against measurements of liquid metals on crystals with a gap, this method's works of separation did worse than predicting no change. They are those of ideal, clean faces, and can be many times the measured ones, above all on diamond, SiC and nitrides. Our DFT code often warns that a k-mesh, which is shifted off Γ, lacks the crystal's symmetry. For 107 bulk crystals with that warning, the HSE06 gaps were within 0.1 eV of VASP's. Its effect on the slabs is untested.", "warnings": ["Only those faces of In₂S₃ that have small cells were tried, so it may have one of lower energy.", "Nothing tests how far the two crystals would react in time, or whether this interface could be grown. Other faces, endings or oxygen contents can give very different values."], "caution": "Some of these results are doubtful; see the notes after them.", "substrate": {"formula": "In2S3", "space_group": "I4_1/amd", "lattice_lengths_A": [7.643, 7.643, 32.488], "face": "(001)", "cells_in_the_ending": 1, "outer_planes_before_relaxing": "In₂S₄, In at 1.3 Å, In₂S₄ at 2.8 Å", "on_the_relaxed_bare_face": "each element's outermost atom lies at a depth of 0.0 Å for S and 0.6 Å for In", "hse06_gap_eV": 1.93, "r2scan_rvv10_gap_without_spin_orbit_coupling_eV": 1.45, "spin_orbit_coupling_included": true, "bare_ionisation_energy_eV": 6.74, "bare_electron_affinity_eV": 4.81}, "film": {"formula": "Pt", "space_group": "Fm-3m", "lattice_lengths_A": [3.935, 3.935, 3.935], "face": "(100)", "cells_in_the_ending": 1, "outer_planes_before_relaxing": "Pt, Pt at 2.0 Å", "note": "The lattice lengths are the unstrained crystal's, and the bare levels the strained film's.", "bare_work_function_eV": 5.85}, "fit": "8 cells of Pt(100) on 1 of In₂S₃(001), with [010] along [010], in 58.4 Å² and 108 atoms; the film is strained by −2.9% and −2.9% in the plane and +4.2% along its normal", "values": {"electron_barrier_eV": -0.05, "hole_barrier_eV": 1.98, "work_of_separation_J_per_m2": 1.8, "shortest_distance_across_A": 2.3, "interface_dipole_eV": 1.09}, "standard_errors": {"electron_barrier_eV": 0.2, "hole_barrier_eV": 0.2, "interface_dipole_eV": 0.2}, "definitions": {"electron_barrier_eV": "The substrate's conduction edge less the Fermi level.", "hole_barrier_eV": "The Fermi level less the substrate's valence edge.", "work_of_separation_J_per_m2": "The energy to part the interface into two relaxed slabs, with the film still strained.", "shortest_distance_across_A": "The shortest distance between an atom of the substrate and one of the film.", "interface_dipole_eV": "How far joining raises the film's levels against the substrate's, from where a common vacuum level puts them.", "standard_errors": "Rough allowances for tied endings, a field in a slab, charge in r²SCAN's bands or a semimetal's gap on the k-mesh. They aren't statistical, and leave out the method's own error."}, "search": ["the learned potential PET-MAD, with D3's dispersion, relaxed 32 placings, and has a work of separation of 1.75 J/m² for this one", "In₂S₃ ends, before relaxing and in one cell of its face, in In₂S₄, In at 1.3 Å, In₂S₄ at 2.8 Å"], "other_endings": [], "bonding": "shortest distance across 2.30 Å (Pt–S, the film's atom first); contacts within 1.17 times their covalent radii and 0.7 Å of both atoms' shortest: Pt–S 10.3 per nm² at 2.30–2.39 Å, Pt–In 6.8 per nm² at 2.62–2.79 Å", "structure": {"cell_A": [[7.643, 0.0, 0.0], [0.0, 7.643, 0.0], [0.0, 0.0, 48.0]], "symbols": "S S In In S S In S S In In S S In S S In In S S S S In In S S In S S In In S S In S S In In S S S S In In S S In S S In In S S In S S In In S S Pt Pt Pt Pt Pt Pt Pt Pt Pt Pt Pt Pt Pt Pt Pt Pt Pt Pt Pt Pt Pt Pt Pt Pt Pt Pt Pt Pt Pt Pt Pt Pt Pt Pt Pt Pt Pt Pt Pt Pt Pt Pt Pt Pt Pt Pt Pt Pt", "substrate_atoms": 60, "positions_from_the_learned_potential_A": [[2.12, 3.82, 6.82], [5.52, 3.82, 6.82], [3.82, 5.73, 7.38], [3.82, 1.91, 7.38], [5.58, 7.64, 7.26], [2.06, 7.64, 7.26], [7.64, 3.82, 8.15], [3.82, 5.84, 9.91], [3.82, 1.8, 9.91], [5.81, 0.0, 9.8], [1.83, 7.64, 9.8], [0.0, 1.9, 9.8], [7.64, 5.74, 9.8], [3.82, 3.82, 11.29], [5.8, 0.0, 12.36], [1.84, 0.0, 12.36], [0.0, 1.76, 12.49], [0.0, 5.88, 12.49], [1.74, 3.82, 12.63], [5.9, 3.82, 12.63], [7.64, 2.08, 15.11], [7.64, 5.56, 15.11], [2.06, 3.82, 15.25], [5.58, 3.82, 15.25], [3.82, 5.66, 15.38], [3.82, 1.98, 15.38], [0.0, 0.0, 16.45], [1.96, 3.82, 17.9], [5.68, 3.82, 17.9], [3.82, 5.73, 17.93], [3.82, 1.91, 17.93], [5.68, 7.64, 17.96], [1.96, 7.64, 17.96], [0.0, 3.82, 19.41], [3.82, 5.8, 20.48], [3.82, 1.84, 20.48], [5.58, 0.0, 20.61], [2.06, 0.0, 20.61], [0.0, 1.74, 20.75], [0.0, 5.9, 20.75], [5.9, 7.64, 23.23], [1.74, 7.64, 23.23], [7.64, 2.06, 23.37], [7.64, 5.58, 23.37], [1.84, 3.82, 23.51], [5.8, 3.82, 23.51], [3.81, 7.63, 24.59], [0.04, 1.97, 26.04], [0.03, 5.63, 26.01], [1.91, 3.82, 26.03], [5.76, 3.77, 26.02], [3.8, 5.67, 26.18], [3.78, 1.99, 26.21], [0.05, 7.57, 27.49], [1.68, 4.35, 28.94], [5.71, 3.92, 28.61], [3.81, 5.79, 28.78], [3.96, 2.11, 28.79], [5.62, 7.63, 28.79], [1.74, 0.66, 29.14], [0.66, 3.38, 41.18], [0.66, 5.29, 39.19], [0.66, 3.38, 37.14], [0.66, 5.29, 35.07], [0.65, 3.38, 32.95], [0.64, 5.32, 30.84], [4.48, 3.38, 41.18], [4.48, 5.29, 39.19], [4.48, 3.38, 37.14], [4.48, 5.29, 35.11], [4.47, 3.38, 33.13], [4.52, 5.26, 31.25], [6.39, 1.47, 41.18], [6.39, 3.38, 39.19], [6.39, 1.47, 37.14], [6.41, 3.38, 35.11], [6.45, 1.48, 33.06], [6.39, 3.41, 30.81], [0.66, 7.2, 41.18], [0.66, 1.47, 39.19], [0.66, 7.2, 37.14], [0.66, 1.47, 35.07], [0.65, 7.19, 32.96], [0.61, 1.53, 30.94], [2.57, 1.47, 41.18], [2.57, 3.38, 39.19], [2.57, 1.47, 37.14], [2.54, 3.38, 35.11], [2.52, 1.48, 33.07], [2.61, 3.36, 30.85], [4.48, 7.2, 41.18], [4.48, 1.47, 39.19], [4.48, 7.2, 37.14], [4.48, 1.47, 35.11], [4.47, 7.2, 33.14], [4.51, 1.47, 31.25], [6.39, 5.29, 41.18], [6.39, 7.2, 39.19], [6.39, 5.29, 37.14], [6.4, 7.2, 35.11], [6.45, 5.29, 33.04], [6.4, 7.2, 30.91], [2.57, 5.29, 41.18], [2.57, 7.2, 39.19], [2.57, 5.29, 37.14], [2.55, 7.2, 35.11], [2.52, 5.29, 33.06], [2.63, 7.13, 30.92]], "relaxed_positions_A": [[2.12, 3.82, 6.82], [5.52, 3.82, 6.82], [3.82, 5.73, 7.38], [3.82, 1.91, 7.38], [5.58, 7.64, 7.26], [2.06, 7.64, 7.26], [7.64, 3.82, 8.15], [3.82, 5.84, 9.91], [3.82, 1.8, 9.91], [5.81, 0.0, 9.8], [1.83, 7.64, 9.8], [0.0, 1.9, 9.8], [7.64, 5.74, 9.8], [3.82, 3.82, 11.29], [5.8, 0.0, 12.36], [1.84, 0.0, 12.36], [0.0, 1.76, 12.49], [0.0, 5.88, 12.49], [1.74, 3.82, 12.63], [5.9, 3.82, 12.63], [7.64, 2.08, 15.11], [7.64, 5.56, 15.11], [2.06, 3.82, 15.25], [5.58, 3.82, 15.25], [3.82, 5.66, 15.38], [3.82, 1.98, 15.38], [0.0, 0.0, 16.45], [1.96, 3.82, 17.9], [5.68, 3.82, 17.9], [3.82, 5.73, 17.93], [3.82, 1.91, 17.93], [5.68, 7.64, 17.96], [1.96, 7.64, 17.96], [0.0, 3.82, 19.41], [3.82, 5.8, 20.48], [3.82, 1.84, 20.48], [5.58, 0.0, 20.61], [2.06, 0.0, 20.61], [0.0, 1.74, 20.75], [0.0, 5.9, 20.75], [5.9, 7.64, 23.23], [1.74, 7.64, 23.23], [7.64, 2.06, 23.37], [7.64, 5.58, 23.37], [1.84, 3.82, 23.51], [5.8, 3.82, 23.51], [3.81, 7.63, 24.62], [0.03, 1.94, 26.02], [0.02, 5.63, 26.0], [1.88, 3.8, 26.05], [5.74, 3.77, 26.02], [3.78, 5.65, 26.17], [3.78, 1.98, 26.21], [0.08, 7.54, 27.54], [1.65, 4.38, 28.95], [5.73, 3.92, 28.6], [3.82, 5.75, 28.83], [3.98, 2.11, 28.85], [5.61, 7.63, 28.77], [1.74, 0.69, 29.18], [0.65, 3.4, 41.18], [0.65, 5.31, 39.19], [0.66, 3.4, 37.14], [0.65, 5.31, 35.1], [0.66, 3.41, 32.99], [0.61, 5.32, 30.89], [4.47, 3.4, 41.18], [4.48, 5.31, 39.19], [4.48, 3.4, 37.14], [4.48, 5.31, 35.12], [4.47, 3.39, 33.17], [4.52, 5.27, 31.33], [6.38, 1.49, 41.18], [6.39, 3.4, 39.19], [6.39, 1.49, 37.14], [6.4, 3.41, 35.13], [6.47, 1.51, 33.09], [6.36, 3.38, 30.82], [0.65, 7.22, 41.18], [0.65, 1.49, 39.19], [0.66, 7.23, 37.14], [0.66, 1.49, 35.1], [0.65, 7.21, 32.99], [0.58, 1.52, 30.99], [2.56, 1.49, 41.18], [2.56, 3.4, 39.19], [2.57, 1.49, 37.14], [2.55, 3.4, 35.13], [2.5, 1.49, 33.09], [2.62, 3.38, 30.87], [4.47, 7.22, 41.18], [4.48, 1.49, 39.19], [4.48, 7.23, 37.14], [4.48, 1.49, 35.12], [4.47, 7.22, 33.18], [4.51, 1.46, 31.33], [6.38, 5.31, 41.18], [6.39, 7.22, 39.19], [6.39, 5.32, 37.14], [6.4, 7.23, 35.12], [6.47, 5.3, 33.08], [6.36, 7.19, 30.89], [2.56, 5.31, 41.18], [2.56, 7.22, 39.19], [2.57, 5.32, 37.14], [2.55, 7.22, 35.13], [2.51, 5.31, 33.09], [2.64, 7.14, 30.94]], "largest_force_eV_per_A": 0.024}, "notes_on_the_results": {"warnings": ["The Fermi level has reached r²SCAN's own conduction band, whose carriers hold it back, so the barriers are less sure. The edges are read just behind the relaxed atoms.", "A negative barrier's size isn't reliable, since the edges were corrected after the charge had settled, and the k-mesh misses the band's extremum. It means that there is little or no barrier, and that the other is about the gap."]}, "run_times": ["structure search with the learned potential PET-MAD and D3 (108 atoms): 218 s on 16 vCPUs (AMD EPYC).", "r²SCAN+rVV10 potentials and edges of a bulk crystal in our DFT code (40 atoms): 16 s on 16 vCPUs (AMD EPYC).", "HSE06 band edges of a bulk crystal in our DFT code (40 atoms): 16 s on 60 vCPUs (AMD EPYC).", "r²SCAN+rVV10 relaxation of a slab in our DFT code, 3 runs (48 to 108 atoms): 20 to 203 s each on 16 vCPUs (AMD EPYC, Intel Xeon).", "r²SCAN+rVV10 single point of a slab in our DFT code, 3 runs (48 to 108 atoms): 38 to 266 s each on 16 vCPUs (AMD EPYC)."]}